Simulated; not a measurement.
{"material": "Pmc2₁ AlInN₂(100) [wurtzite (11-20)] on Pbca ZnSb(100)", "family": "junctions of semiconductors and insulators", "design": {"substrate": "ZnSb", "film": "AlInN2", "fit": 1}, "method": "One abrupt interface between two stoichiometric slabs in vacuum, at 0 K, with the film strained to the substrate. Indices are on the axes of each space group's standard setting. Each crystal was relaxed beforehand in r²SCAN+rVV10 in VASP. The learned potential PET-MAD ranked its faces and endings, and with D3 chose the arrangement, and but for magnetic metals and some other magnets set the film's thinning and inner displacements and each slab's far face, which DFT holds as they are. r²SCAN+rVV10 in our DFT code (PAW, 480 eV, dipole correction) relaxed up to 6 Å on each side of the interface, and the same atoms of each slab alone, for up to three pairs of endings. The values are those of the pair with the highest work of separation less the cost of its two cuts, which is the potential's less what the bare slabs gain in DFT. Band edges are those of the unstrained bulk crystals in HSE06, plus any spin–orbit shift, lined up by the atoms' potentials in each slab's middle, and followed to the interface along any field there. The spin–orbit shifts of ZnSb and AlInN₂ are from r²SCAN in VASP.", "check_against_measurements": {"summary": "The valence offsets were compared with published measurements on 103 pairs, whatever face was measured, and the conduction offsets on 40, many of them derived from measured gaps. They were 0.91 and 0.93 eV off (root mean square). Half of the valence offsets were within 0.38 eV, but 19 missed by over 1 eV, and the worst by 3.9 eV. Sorted afterwards, those with a face that is said to be made neutral by a partly filled plane, or with a warning of a field, did no better than predicting no change, and those with a gap of over 6 eV were about 1.2 eV off. The work and the dipole are unchecked. About a fifth of the library was added after this comparison: most of its magnets, ordered alloys and semimetals, every crystal of over 24 atoms, and those with Pr, Nd or a noble gas.", "properties": {"valence offset": {"bar": "missed, with a mean error in a change of 0.92 eV, against a bar of 0.35 and 1.76 for predicting no change", "least_change_taken_as_resolved": "0.95 eV"}, "conduction offset": {"bar": "missed, with a mean error in a change of 0.70 eV, against a bar of 0.35 and 1.42 for predicting no change", "least_change_taken_as_resolved": "0.95 eV"}}}, "warnings": ["Under this face, AlInN₂'s ordered cell has planes with unlike shares of In and Al, where a random alloy's are alike. So its bare levels and the values belong to this ordering and ending, and needn't be the alloy's.", "AlInN₂ is a small ordered cell, which stands for a crystal whose mixed atoms are usually disordered. Its gap and band edges may differ from a random one's by a few tenths of an eV.", "Nothing tests how far the two crystals would react in time, or whether this interface could be grown. Other faces, endings or oxygen contents can give very different values."], "caution": "Some of these results are doubtful; see the notes after them.", "substrate": {"formula": "ZnSb", "space_group": "Pbca", "lattice_lengths_A": [6.194, 7.691, 8.097], "face": "(100)", "cells_in_the_ending": 1, "outer_planes_before_relaxing": "Sb₂, Zn₂ at 0.6 Å, Zn₂ at 1.1 Å, Sb₂ at 1.8 Å", "on_the_relaxed_bare_face": "each element's outermost atom lies at a depth of 0.0 Å for Sb and 1.3 Å for Zn", "hse06_gap_eV": 0.57, "r2scan_rvv10_gap_without_spin_orbit_coupling_eV": 0.43, "spin_orbit_coupling_included": true, "bare_ionisation_energy_eV": 4.74, "bare_electron_affinity_eV": 4.16}, "film": {"formula": "AlInN2", "space_group": "Pmc2_1", "lattice_lengths_A": [3.288, 5.762, 5.368], "face": "(100)", "cells_in_the_ending": 1, "outer_planes_before_relaxing": "In₂N₂, Al₂N₂ at 1.6 Å", "on_the_relaxed_bare_face": "each element's outermost atom lies at a depth of 0.0 Å for N, 0.0 Å for In and 1.6 Å for Al", "note": "The lattice lengths are the unstrained crystal's, and the bare levels the strained film's.", "hse06_gap_eV": 2.51, "r2scan_rvv10_gap_without_spin_orbit_coupling_eV": 1.75, "spin_orbit_coupling_included": true, "bare_ionisation_energy_eV": 5.82, "bare_electron_affinity_eV": 3.3}, "fit": "2 cells of AlInN₂(100) on 1 of ZnSb(100), with [011] along [010], in 62.3 Å² and 160 atoms; the film is strained by +4.8% and −4.0% in the plane and +0.3% along its normal", "values": {"valence_offset_eV": -2.22, "conduction_offset_eV": -0.28, "work_of_separation_J_per_m2": 1.49, "shortest_distance_across_A": 1.96, "interface_dipole_eV": -1.14, "alignment": "staggered (type II), with the lower conduction edge in AlInN₂ and the higher valence edge in ZnSb"}, "standard_errors": {}, "definitions": {"valence_offset_eV": "The film's valence edge less the substrate's.", "conduction_offset_eV": "The film's conduction edge less the substrate's.", "work_of_separation_J_per_m2": "The energy to part the interface into two relaxed slabs, with the film still strained.", "shortest_distance_across_A": "The shortest distance between an atom of the substrate and one of the film.", "interface_dipole_eV": "How far joining raises the film's levels against the substrate's, from where a common vacuum level puts them."}, "search": ["the learned potential PET-MAD, with D3's dispersion, relaxed 32 placings of 2 pairs of endings, and has a work of separation of 1.50 J/m² for this one", "ZnSb ends, before relaxing and in one cell of its face, in Sb₂, Zn₂ at 0.6 Å, Zn₂ at 1.1 Å, Sb₂ at 1.8 Å", "AlInN₂ ends, before relaxing and in one cell of its face, in In₂N₂, Al₂N₂ at 1.6 Å", "AlInN₂'s indices are on its ordered cell's axes, and its (100) is the (11-20) face of its parent wurtzite"], "other_endings": ["in the same DFT with AlInN₂ ending in Al₂N₂, In₂N₂ at 1.6 Å, which ranks 0.68 J/m² behind: valence offset −2.27 eV, conduction offset −0.33 eV, dipole −0.24 eV and work of separation 0.82 J/m², with a bare ionisation energy of 6.77 eV for AlInN₂ and N–Zn nearest across (its joined cell's furthest atom, of Zn, moved 1.60 Å; less sure, for charge in r²SCAN's own bands and a rearranged joined cell)"], "bonding": "shortest distance across 1.96 Å (N–Zn, the film's atom first); contacts within 1.17 times their covalent radii and 0.7 Å of both atoms' shortest: N–Zn 3.2 per nm² at 1.96–2.02 Å, N–Sb 3.2 per nm² at 2.14–2.16 Å, In–Sb 3.2 per nm² at 2.85–2.92 Å, In–Zn 1.6 per nm² at 2.87 Å", "structure": {"cell_A": [[7.692, 0.0, 0.0], [0.0, 8.097, 0.0], [0.0, 0.0, 57.6]], "symbols": "Sb Sb Zn Zn Zn Zn Sb Sb Sb Sb Zn Zn Zn Zn Sb Sb Sb Sb Zn Zn Zn Zn Sb Sb Sb Sb Zn Zn Zn Zn Sb Sb Sb Sb Zn Zn Zn Zn Sb Sb Sb Sb Zn Zn Zn Zn Sb Sb Sb Sb Zn Zn Zn Zn Sb Sb Sb Sb Zn Zn Zn Zn Sb Sb Al Al N N In In N N Al Al N N In In N N Al Al N N In In N N Al Al N N In In N N Al Al N N In In N N Al Al N N In In N N Al Al N N In In N N Al Al N N In In N N Al Al N N In In N N Al Al N N In In N N Al Al N N In In N N Al Al N N In In N N", "substrate_atoms": 64, "positions_from_the_learned_potential_A": [[4.52, 4.88, 7.03], [7.01, 0.85, 7.04], [0.89, 2.4, 8.36], [2.95, 6.44, 8.35], [6.51, 5.24, 8.68], [5.02, 1.19, 8.7], [3.3, 3.21, 8.99], [0.54, 7.26, 8.99], [4.5, 7.26, 10.42], [7.04, 3.21, 10.42], [0.8, 1.01, 11.09], [3.04, 5.05, 11.09], [6.89, 7.06, 11.54], [4.65, 3.01, 11.54], [3.21, 0.89, 12.2], [0.64, 4.93, 12.2], [4.49, 4.93, 13.53], [7.05, 0.89, 13.53], [0.81, 3.02, 14.17], [3.04, 7.07, 14.17], [6.88, 5.07, 14.65], [4.65, 1.02, 14.65], [3.21, 3.16, 15.29], [0.64, 7.21, 15.29], [4.49, 7.21, 16.63], [7.05, 3.16, 16.63], [0.81, 1.02, 17.27], [3.04, 5.07, 17.27], [6.88, 7.07, 17.75], [4.65, 3.02, 17.75], [3.21, 0.89, 18.39], [0.64, 4.93, 18.39], [4.49, 4.93, 19.73], [7.05, 0.89, 19.73], [0.81, 3.02, 20.37], [3.04, 7.07, 20.37], [6.88, 5.07, 20.85], [4.65, 1.02, 20.85], [3.21, 3.16, 21.49], [0.64, 7.21, 21.49], [4.49, 7.21, 22.82], [7.05, 3.16, 22.82], [0.81, 1.02, 23.46], [3.04, 5.07, 23.46], [6.88, 7.07, 23.94], [4.65, 3.02, 23.94], [3.21, 0.89, 24.58], [0.64, 4.93, 24.58], [4.51, 4.85, 25.93], [7.02, 0.91, 25.88], [0.8, 3.07, 26.4], [3.12, 7.01, 26.58], [6.44, 5.42, 27.8], [4.63, 1.03, 27.04], [3.12, 3.11, 27.7], [0.72, 7.21, 27.58], [4.75, 7.19, 29.0], [6.69, 3.25, 29.45], [0.87, 1.52, 28.69], [3.22, 4.88, 29.6], [5.35, 5.07, 30.91], [5.11, 1.37, 30.64], [2.33, 0.98, 30.84], [1.15, 6.24, 30.76], [4.75, 1.8, 50.26], [5.7, 4.82, 50.27], [3.59, 0.47, 50.57], [4.46, 3.55, 50.54], [7.5, 3.07, 48.98], [3.04, 3.69, 48.97], [5.93, 1.52, 48.85], [1.61, 1.99, 48.86], [4.92, 1.7, 47.22], [5.62, 5.01, 47.22], [3.55, 0.36, 47.26], [4.38, 3.53, 47.26], [7.45, 3.05, 45.6], [3.05, 3.65, 45.6], [5.88, 1.49, 45.6], [1.6, 1.97, 45.6], [4.92, 1.69, 43.95], [5.61, 5.03, 43.95], [3.53, 0.36, 43.95], [4.39, 3.53, 43.95], [7.45, 3.05, 42.31], [3.05, 3.65, 42.3], [5.88, 1.49, 42.31], [1.6, 1.97, 42.3], [4.92, 1.69, 40.66], [5.61, 5.03, 40.66], [3.53, 0.36, 40.66], [4.39, 3.53, 40.66], [7.45, 3.05, 39.01], [3.05, 3.65, 39.01], [5.88, 1.49, 39.01], [1.6, 1.97, 39.01], [4.92, 1.69, 37.36], [5.61, 5.03, 37.36], [3.53, 0.36, 37.36], [4.39, 3.53, 37.36], [7.45, 3.06, 35.7], [3.06, 3.64, 35.68], [5.89, 1.52, 35.71], [1.59, 1.99, 35.74], [4.95, 1.7, 34.07], [5.63, 5.01, 34.11], [3.55, 0.41, 34.12], [4.41, 3.53, 33.99], [7.44, 3.06, 32.28], [3.19, 3.76, 32.2], [5.95, 1.44, 32.46], [1.67, 2.08, 32.54], [0.9, 5.85, 50.26], [1.86, 0.77, 50.27], [7.44, 4.51, 50.57], [0.62, 7.6, 50.54], [3.65, 7.12, 48.98], [6.89, 7.74, 48.97], [2.08, 5.57, 48.85], [5.45, 6.04, 48.86], [1.08, 5.75, 47.22], [1.77, 0.96, 47.22], [7.39, 4.41, 47.26], [0.53, 7.58, 47.26], [3.6, 7.1, 45.6], [6.89, 7.7, 45.6], [2.04, 5.54, 45.6], [5.44, 6.02, 45.6], [1.07, 5.73, 43.95], [1.76, 0.98, 43.95], [7.37, 4.41, 43.95], [0.54, 7.57, 43.95], [3.6, 7.1, 42.31], [6.89, 7.7, 42.3], [2.04, 5.54, 42.31], [5.44, 6.02, 42.3], [1.07, 5.73, 40.66], [1.76, 0.98, 40.66], [7.37, 4.41, 40.66], [0.54, 7.57, 40.66], [3.6, 7.1, 39.01], [6.89, 7.7, 39.01], [2.04, 5.54, 39.01], [5.44, 6.02, 39.01], [1.07, 5.73, 37.36], [1.76, 0.98, 37.36], [7.37, 4.41, 37.36], [0.54, 7.57, 37.36], [3.6, 7.09, 35.74], [6.88, 7.72, 35.72], [2.04, 5.54, 35.73], [5.45, 6.01, 35.72], [1.07, 5.75, 34.14], [1.78, 1.0, 34.14], [7.4, 4.41, 33.99], [0.57, 7.6, 34.07], [3.65, 7.14, 32.51], [6.95, 7.65, 32.37], [2.1, 5.61, 32.58], [5.46, 6.09, 32.57]], "relaxed_positions_A": [[4.52, 4.88, 7.03], [7.01, 0.85, 7.04], [0.89, 2.4, 8.36], [2.95, 6.44, 8.35], [6.51, 5.24, 8.68], [5.02, 1.19, 8.7], [3.3, 3.21, 8.99], [0.54, 7.26, 8.99], [4.5, 7.26, 10.42], [7.04, 3.21, 10.42], [0.8, 1.01, 11.09], [3.04, 5.05, 11.09], [6.89, 7.06, 11.54], [4.65, 3.01, 11.54], [3.21, 0.89, 12.2], [0.64, 4.93, 12.2], [4.49, 4.93, 13.53], [7.05, 0.89, 13.53], [0.81, 3.02, 14.17], [3.04, 7.07, 14.17], [6.88, 5.07, 14.65], [4.65, 1.02, 14.65], [3.21, 3.16, 15.29], [0.64, 7.21, 15.29], [4.49, 7.21, 16.63], [7.05, 3.16, 16.63], [0.81, 1.02, 17.27], [3.04, 5.07, 17.27], [6.88, 7.07, 17.75], [4.65, 3.02, 17.75], [3.21, 0.89, 18.39], [0.64, 4.93, 18.39], [4.49, 4.93, 19.73], [7.05, 0.89, 19.73], [0.81, 3.02, 20.37], [3.04, 7.07, 20.37], [6.88, 5.07, 20.85], [4.65, 1.02, 20.85], [3.21, 3.16, 21.49], [0.64, 7.21, 21.49], [4.49, 7.21, 22.82], [7.05, 3.16, 22.82], [0.81, 1.02, 23.46], [3.04, 5.07, 23.46], [6.88, 7.07, 23.94], [4.65, 3.02, 23.94], [3.21, 0.89, 24.58], [0.64, 4.93, 24.58], [4.54, 4.85, 25.94], [7.02, 0.87, 25.92], [0.8, 3.05, 26.39], [3.11, 6.99, 26.54], [6.44, 5.42, 27.83], [4.61, 1.03, 27.05], [3.11, 3.12, 27.7], [0.73, 7.17, 27.58], [4.79, 7.19, 29.02], [6.69, 3.23, 29.49], [0.84, 1.45, 28.74], [3.24, 4.92, 29.59], [5.35, 5.12, 30.93], [5.15, 1.32, 30.68], [2.37, 1.03, 30.88], [1.18, 6.29, 30.79], [4.73, 1.8, 50.31], [5.69, 4.83, 50.31], [3.58, 0.47, 50.62], [4.45, 3.56, 50.59], [7.48, 3.08, 49.03], [3.03, 3.69, 49.01], [5.91, 1.53, 48.9], [1.59, 1.99, 48.91], [4.91, 1.71, 47.27], [5.6, 5.02, 47.26], [3.53, 0.37, 47.31], [4.36, 3.53, 47.3], [7.43, 3.05, 45.65], [3.03, 3.66, 45.65], [5.87, 1.5, 45.65], [1.58, 1.98, 45.65], [4.9, 1.69, 44.0], [5.59, 5.03, 44.0], [3.51, 0.37, 44.0], [4.38, 3.53, 44.0], [7.43, 3.05, 42.35], [3.03, 3.66, 42.35], [5.87, 1.5, 42.35], [1.58, 1.98, 42.35], [4.9, 1.69, 40.7], [5.59, 5.03, 40.7], [3.51, 0.37, 40.7], [4.38, 3.53, 40.7], [7.43, 3.05, 39.05], [3.03, 3.66, 39.05], [5.87, 1.5, 39.06], [1.58, 1.98, 39.05], [4.9, 1.69, 37.41], [5.59, 5.03, 37.41], [3.51, 0.37, 37.41], [4.38, 3.53, 37.41], [7.43, 3.07, 35.73], [3.05, 3.64, 35.71], [5.87, 1.53, 35.77], [1.58, 1.99, 35.79], [4.94, 1.7, 34.11], [5.61, 5.01, 34.14], [3.53, 0.42, 34.17], [4.4, 3.53, 34.03], [7.44, 3.06, 32.31], [3.19, 3.76, 32.21], [5.96, 1.44, 32.53], [1.66, 2.1, 32.59], [0.89, 5.85, 50.31], [1.84, 0.78, 50.31], [7.42, 4.52, 50.62], [0.6, 7.61, 50.59], [3.64, 7.13, 49.03], [6.87, 7.74, 49.01], [2.07, 5.58, 48.9], [5.44, 6.04, 48.91], [1.06, 5.75, 47.27], [1.75, 0.97, 47.26], [7.38, 4.41, 47.31], [0.52, 7.58, 47.3], [3.58, 7.1, 45.65], [6.88, 7.71, 45.65], [2.02, 5.55, 45.65], [5.43, 6.03, 45.65], [1.06, 5.74, 44.0], [1.75, 0.98, 44.0], [7.36, 4.42, 44.0], [0.53, 7.58, 44.0], [3.58, 7.1, 42.35], [6.88, 7.71, 42.35], [2.02, 5.55, 42.35], [5.43, 6.03, 42.35], [1.06, 5.74, 40.7], [1.75, 0.98, 40.7], [7.36, 4.42, 40.7], [0.53, 7.58, 40.7], [3.58, 7.1, 39.05], [6.88, 7.71, 39.05], [2.02, 5.55, 39.06], [5.43, 6.03, 39.05], [1.06, 5.74, 37.41], [1.75, 0.98, 37.41], [7.36, 4.42, 37.41], [0.53, 7.58, 37.41], [3.58, 7.09, 35.77], [6.87, 7.72, 35.75], [2.03, 5.54, 35.78], [5.43, 6.01, 35.77], [1.06, 5.76, 34.17], [1.76, 1.01, 34.17], [7.38, 4.41, 34.03], [0.56, 7.6, 34.12], [3.63, 7.16, 32.54], [6.95, 7.65, 32.4], [2.09, 5.61, 32.63], [5.45, 6.11, 32.62]], "largest_force_eV_per_A": 0.036}, "notes_on_the_results": {"warnings": ["The joined cell has rearranged, moving an atom of Zn in ZnSb by 2.6 Å, and another search could end elsewhere.", "The comparison with measurements had no search of the whole zone, and took every spin–orbit shift from r²SCAN, so it doesn't test how the edges of ZnSb are found here."]}, "run_times": ["structure search with the learned potential PET-MAD and D3 (160 atoms): 313 s on 16 vCPUs (Intel Xeon).", "r²SCAN+rVV10 potentials and edges of a bulk crystal in our DFT code, 2 runs (8 to 16 atoms): 5 to 7 s each on 16 vCPUs (AMD EPYC).", "HSE06 band edges of a bulk crystal in our DFT code, 2 runs (8 to 16 atoms): 9 to 23 s each on 16 vCPUs (AMD EPYC).", "r²SCAN+rVV10 relaxation of a slab in our DFT code, 5 runs (64 to 160 atoms): 52 to 648 s each on 16 vCPUs (Intel Xeon).", "r²SCAN+rVV10 single point of a slab in our DFT code, 5 runs (64 to 160 atoms): 51 to 560 s each on 16 vCPUs (Intel Xeon).", "HSE06 band edges of ZnSb, at listed points and over the zone, in our DFT code (16 atoms): 21 s on 16 vCPUs (AMD EPYC).", "HSE06 band edges of AlInN₂, at listed points and over the zone, in our DFT code (8 atoms): 13 s on 16 vCPUs (Intel Xeon)."]}